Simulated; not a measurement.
{"formula": "CsLi2(SH)3", "space_group": "P2_1/m", "property": "orbital make-up of the electronic states", "method": {"name": "r²SCAN, with Löwdin's projections of the states", "program": "our DFT code", "known_error": "In our tests on 61 crystals, our DFT code and VASP agreed within 0.05 eV on a centre and 1 point on a share nine times in ten, but another choice of orbitals often changes a share by 10 to 60% of itself, and typically moves a centre by 0.1 eV, or by 0.3 for an early metal's d and 0.7 for a metal's p."}, "notes": ["Our DFT code projects the states on free atoms' orbitals, made orthogonal by Löwdin's method, and our own script averages over energy, so counts and shares are approximate.", "A shell's centre is the mean energy of the middle 80% of its filled states, over all its element's atoms, and its marks are the means around their 10% and 90% points. Its count includes its share of the bonds, so a formally empty shell has one too.", "Energies are from the valence-band top, and states are counted down to −12 eV, or −17 for Cs 5p and S 3p. A shell may have gaps between its marks, so its centre is a mean and needn't be a level. Weight in a distant band can pull a mark far out, and the centre too.", "The shares of the highest filled and the lowest empty state are means over any states that are degenerate with them. Those within 0.3 eV can differ, since a flatter band nearby can outweigh that state.", "The empty d shell of Cs isn't projected on, so the other atoms' shares take in part of that weight.", "These states are calculated without spin–orbit coupling, which would split Cs 5p.", "The remaining notes are on the crystal's structure and ground state.", "The gap in r²SCAN is typically 20 to 30% too narrow, by our tests."], "caution": "Some of these results are doubtful; see the notes after them.", "structure": {"cell": {"a": 7.433, "b": 6.193, "c": 7.841, "beta": 102.04}, "sites": [["Cs", "2e", 0.1601, 0.25, 0.2907], ["Li", "4f", 0.3563, -0.0006, 0.8187], ["H", "2e", 0.5897, 0.25, 0.5364], ["H", "2e", 0.7808, 0.25, 0.8855], ["H", "2e", 1.0001, 0.25, 0.6659], ["S", "2e", 0.1074, 0.25, 0.8277], ["S", "2e", 0.6124, 0.25, 0.9256], ["S", "2e", 0.7031, 0.25, 0.4237]], "relaxed_in": "r²SCAN", "starting_structure": "a guess, made by putting other elements into another crystal's structure, and relaxing or resizing it with learned potentials"}, "values": {"filled_shells": {"Cs 5p": {"electrons_per_atom": 6.0, "centre_eV": -7.4, "lower_mark_eV": -7.5, "upper_mark_eV": -7.3}, "H 1s": {"electrons_per_atom": 0.6, "centre_eV": -5.37, "lower_mark_eV": -11.8, "upper_mark_eV": -3.8}, "S 3p": {"electrons_per_atom": 5.0, "centre_eV": -1.48, "lower_mark_eV": -4.4, "upper_mark_eV": -0.2}}, "shares_within_0.3_eV_of_the_valence_band_top_percent": {"S 3p": 97, "the rest": 2}, "shares_within_0.3_eV_of_the_conduction_band_bottom_percent": {"H 1s": 19, "S 3p": 15, "the rest": 66}, "shares_of_the_highest_filled_state_percent": {"S 3p": 98, "the rest": 2}, "shares_of_the_lowest_empty_state_percent": {"H 1s": 18, "S 3p": 14, "the rest": 68}}, "ground_state": {"method": "r²SCAN", "program": "our DFT code", "energy_above_hull_meV_per_atom": 0, "magnetic_order": "none"}, "notes_on_the_results": {"notes": ["The highest energy at which Cs 5p holds most of the states is −7.29 eV, and the next band begins 2.40 eV above that.", "The rest of the states lies in shells that aren't named, such as most elements' outer s, or in no orbital, as between the atoms. At the conduction-band bottom it is so large that the named shells are a poor description. Most metals' empty p shells aren't projected on, so their neighbours' counts and shares take in part of that weight."]}, "run_times": {"this_property": ["Our DFT code, r²SCAN single point with density of states (18 atoms, 4×4×4 k-mesh, 576-point k-mesh for the density of states): 24 s on 16 vCPUs (AMD EPYC)."]}}